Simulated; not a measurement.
{"series": "Core-level shifts of Hf in β-Ga₂O₃", "what_changes": "its site, its partner and the charge", "about": "These values are gathered from the members' own records, and the series may have further members that aren't given here. A pair of members is compared in the methods that have both. The methods disagree on it if two put it in opposite orders, each by more than any stated margin, and it's otherwise too close to tell if one is within that margin. Signs are counted likewise. A percentage is null where the mean size is within the margin. Agreement between methods doesn't show that they're right.", "quantities": [{"quantity": "its Hf 4f shift, against the line of Hf_Ga(+1) in the same crystal, in eV", "methods_and_checks": ["Each is a ΔSCF shift in VASP, with a whole core hole, on r²SCAN's structure in a cell of 170 sites, and is positive for a higher binding energy. A small v is a vacancy. This method missed its lab check: r²SCAN's shifts of hosts' atoms were a mean 56% off those measured for the same bonds at surfaces, at interfaces and in films, mostly too large at charged defects and too small at neutral ones, and its shifts of guests were 89% off. That of Si–H in silicon had the wrong sign, and no metal's line was checked. In our tests on a few gas molecules, this PAW file for Hf, with its frozen core, made Hf 4f shifts from the HfO₂ molecule's line about 0.3 eV (19%) larger than all-electron ΔSCF's in PySCF."], "members": [{"member": "Al_Ga–Hf_Ga(+1)", "note": "The Hf has 6 O at 2.01 to 2.16 Å. The site of Ga that holds Al is of kind 2 of 2, which has 6 O at 1.94 to 2.07 Å in the perfect crystal. The site of Ga that holds Hf is of kind 2 of 2, which has 6 O at 1.94 to 2.07 Å in the perfect crystal.", "r²SCAN": 0.03, "HSE06": 0.03, "PBEsol": 0.03}, {"member": "Be_Ga–Hf_Ga(0)", "note": "The Hf has 6 O at 1.97 to 2.25 Å. The site of Ga that holds Hf is of kind 2 of 2, which has 6 O at 1.94 to 2.08 Å in the perfect crystal. The site of Ga that holds Be is of kind 1 of 2, which has 4 O at 1.84 to 1.87 Å in the perfect crystal.", "r²SCAN": -0.47, "HSE06": -0.47, "PBEsol": -0.45}, {"member": "C_O–Hf_Ga(-1)", "note": "The Hf has 5 O at 2.00 to 2.25 Å and 1 C at 2.10 Å. The site of Ga that holds Hf is of kind 2 of 2, which has 6 O at 1.94 to 2.08 Å in the perfect crystal. The site of O that holds C is of kind 1 of 3, which has 4 Ga at 1.87 to 2.08 Å in the perfect crystal.", "r²SCAN": -1.89, "HSE06": -1.95, "PBEsol": -1.76}, {"member": "Ca_Ga–Hf_Ga(0)", "note": "The Hf has 6 O at 1.96 to 2.16 Å. The site of Ga that holds Ca is of kind 2 of 2, which has 6 O at 1.94 to 2.07 Å in the perfect crystal. The site of Ga that holds Hf is of kind 2 of 2, which has 6 O at 1.94 to 2.07 Å in the perfect crystal.", "r²SCAN": -0.62, "HSE06": -0.63, "PBEsol": -0.6}, {"member": "Hf_Ga–H_i(0)", "note": "The Hf has 1 H at 2.04 Å and 6 O at 2.04 to 2.26 Å. The site of Ga that holds Hf is of kind 2 of 2, which has 6 O at 1.94 to 2.07 Å in the perfect crystal.", "r²SCAN": -0.7, "HSE06": -0.72, "PBEsol": -0.68}, {"member": "Hf_Ga–In_Ga(+1)", "note": "The Hf has 6 O at 2.01 to 2.15 Å. The site of Ga that holds Hf is of kind 2 of 2, which has 6 O at 1.94 to 2.07 Å in the perfect crystal. The site of Ga that holds In is of kind 2 of 2, which has 6 O at 1.94 to 2.07 Å in the perfect crystal.", "r²SCAN": 0.0, "HSE06": 0.0, "PBEsol": 0.0}, {"member": "Hf_Ga–Li_Ga(-1)", "note": "The Hf has 6 O at 1.94 to 2.24 Å. The site of Ga that holds Hf is of kind 2 of 2, which has 6 O at 1.94 to 2.07 Å in the perfect crystal. The site of Ga that holds Li is of kind 2 of 2, which has 6 O at 1.94 to 2.07 Å in the perfect crystal.", "r²SCAN": -1.1, "HSE06": -1.12, "PBEsol": -1.05}, {"member": "Hf_Ga–Mg_Ga(0)", "note": "The Hf has 6 O at 1.97 to 2.19 Å. The site of Ga that holds Hf is of kind 2 of 2, which has 6 O at 1.94 to 2.07 Å in the perfect crystal. The site of Ga that holds Mg is of kind 2 of 2, which has 6 O at 1.94 to 2.07 Å in the perfect crystal.", "r²SCAN": -0.53, "HSE06": -0.54, "PBEsol": -0.51}, {"member": "Hf_Ga–N_O(0)", "note": "The Hf has 5 O at 2.01 to 2.19 Å and 1 N at 2.10 Å. The site of O that holds N is of kind 1 of 3, which has 4 Ga at 1.87 to 2.07 Å in the perfect crystal. The site of Ga that holds Hf is of kind 2 of 2, which has 6 O at 1.94 to 2.07 Å in the perfect crystal.", "r²SCAN": -0.84, "HSE06": -0.86, "PBEsol": -0.79}, {"member": "Hf_Ga–O_i(+1)", "note": "The Hf has 7 O at 2.03 to 2.18 Å. The site of Ga that holds Hf is of kind 2 of 2, which has 6 O at 1.94 to 2.07 Å in the perfect crystal. The site of O that holds O and O is of kind 3 of 3, which has 3 Ga at 1.84 to 1.94 Å in the perfect crystal.", "r²SCAN": -0.03, "HSE06": 0.0, "PBEsol": -0.07}, {"member": "Hf_Ga–O_i(-1)", "note": "The Hf has 7 O at 2.04 to 2.31 Å. The site of Ga that holds Hf is of kind 2 of 2, which has 6 O at 1.94 to 2.07 Å in the perfect crystal.", "r²SCAN": -1.55, "HSE06": -1.58, "PBEsol": -1.49}, {"member": "Hf_Ga–Zn_Ga(0)", "note": "The Hf has 6 O at 1.97 to 2.19 Å. The site of Ga that holds Hf is of kind 2 of 2, which has 6 O at 1.94 to 2.07 Å in the perfect crystal. The site of Ga that holds Zn is of kind 2 of 2, which has 6 O at 1.94 to 2.07 Å in the perfect crystal.", "r²SCAN": -0.56, "HSE06": -0.57, "PBEsol": -0.54}, {"member": "Hf_Ga–v_Ga(-2)", "note": "The Hf has 6 O at 2.04 to 2.08 Å. The empty site of Ga is of kind 1 of 2, which has 4 O at 1.84 to 1.87 Å in the perfect crystal. The empty site of Ga is of kind 1 of 2, which has 4 O at 1.84 to 1.87 Å in the perfect crystal.", "r²SCAN": -1.72, "HSE06": -1.76, "PBEsol": -1.67}], "agreement": {"margin": 0.1, "all methods": {"on_each_member's_sign": {"agree": 10, "disagree": 0, "too_close_to_tell": 3}, "on_each_pair's_order": {"agree": 68, "disagree": 0, "too_close_to_tell": 10}}, "HSE06 against r²SCAN": {"on_each_member's_sign": {"agree": 10, "disagree": 0, "too_close_to_tell": 3}, "on_each_pair's_order": {"agree": 69, "disagree": 0, "too_close_to_tell": 9}, "mean_difference": -0.0146, "mean_absolute_difference_as_percent_of_the_mean_size": 2.5, "mean_absolute_difference_in_changes_between_members_as_percent_of_their_mean_size": 3.3}, "PBEsol against r²SCAN": {"on_each_member's_sign": {"agree": 10, "disagree": 0, "too_close_to_tell": 3}, "on_each_pair's_order": {"agree": 68, "disagree": 0, "too_close_to_tell": 10}, "mean_difference": 0.0308, "mean_absolute_difference_as_percent_of_the_mean_size": 4.8, "mean_absolute_difference_in_changes_between_members_as_percent_of_their_mean_size": 5.8}}}]}